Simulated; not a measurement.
{"property": "local vibrational modes of a defect", "host": "rhombohedral LaAlO₃", "formula": "LaAlO3", "defect": "an interstitial H", "symbol": "H_i", "charge": "+1", "space_group_of_the_host": "R-3c", "series": ["Local modes of an interstitial atom in rhombohedral LaAlO₃", "Local modes of H_i in rhombohedral LaAlO₃, by charge", "Local modes of H_i(+1) across hosts"], "method": "Every value is calculated by DFT, and not measured, in the plane-wave PAW program VASP 6.6.1, and is in the meta-GGA r²SCAN unless it's under another method's name. The cell has 80 sites, on the lattice of r²SCAN in our DFT code, with one mean-value k-point, a cutoff of 500 eV and the PAW files Al, H_GW, La_GW and O_GW_new. Its charge has a uniform background, and its forces no correction for that. Each run began with a rough one in PBEsol, from neutral atoms, whose mismatch in charge can set off a BRMIX warning there. The form and spin that it starts from were the lowest at this charge in HSE06, in a search of many sites, shapes and spins in our DFT code, on an earlier build, in which this charge is stable for some Fermi levels. That leaves out states whose carrier spreads into the host's bands. Such a search misses a lower form in about 4% of cases. r²SCAN relaxed that start, and moved the light atom (H#1) by ±0.02 Å along three axes. The other force constants began as the perfect supercell's in r²SCAN, with guessed springs for new bonds. Those that a local mode needs were then calculated, by further moves along it, until at least 95% of it lay along calculated moves. That analysis is by our own code. To compare methods, the screened hybrid HSE06 and the GGAs PBEsol and RPBE were each set to relax the defect in that cell, and to move it there along the highest of those modes, up to three (only the highest of a degenerate set), allowing for a small change in their shape. All keep that one lattice. Each method's own would change its values. A stretch's anharmonic levels solve Schrödinger's equation on r²SCAN's curve along that mode alone. That leaves out its coupling to bends, rotation and the neighbours' own motion, which matters most for H between two atoms or in a strong hydrogen bond. There is no dispersion term, spin–orbit coupling, temperature or zero-point expansion of the lattice.", "lab_check": "For modes of H, r²SCAN passed a check against 43 measured lines, mostly stretches, in Si, Ge, III–V and II–VI compounds and oxides. Taking the anharmonic fundamental where one is given, it was 3.3% off on average and 12% at worst, and its changes between defects in one host were 15% off, with the right sign in all 61 that were over 3%. Ten of those stretches have only a harmonic value, which was 5% too high on average. With the same anharmonic shifts, HSE06 was about 4% off (mostly too high), PBEsol 6% (mostly too low) and RPBE 3%. Over both H and heavier atoms, 45 isotope shifts were 4.6% off. Most of the measured lines were read in abstracts, reviews and tables, and no mode in a gap of the host's bands was among them.", "known_error": "In 95 defects in oxides, nitrides and other crystals with wide gaps, a cell of about twice this size changed local modes by 0.5% on average and 2.6% at most, but for one that relaxed otherwise. A 2×2×2 k-mesh changed those of about 120 defects by 0.2% on average and 3% at most. Harder PAW files at 950 eV changed 115 defects' modes by 0.5% on average and 7% at most. Moving every atom changed three defects' by at most 0.2%. A mode near a band's edge can count as local in one cell and not in another, and one can be missed if it's weakly localised, above all in a gap, or if it lies mostly on a displaced neighbour. Under 1,000 cm⁻¹ HSE06's values, which come from its forces, are now and then rough. ", "definitions": "A local mode here lies outside the perfect crystal's phonon bands (over 1% above their top, or in a gap and 2.5% clear of them), and has at least 30% of its kinetic energy on the light atoms and their neighbours. The defect's other atoms may have modes of their own, which are given apart, and only where they were calculated and lie over 2% above the bands. The point group is that of the atoms within about 3 Å of the defect, to 0.05 Å. Modes that it makes degenerate are given as one, at their mean, since the cell's shape and its k-points can split them, and can lower the point group too. Wavenumbers are harmonic unless they're called anharmonic, and are for each element's commonest isotope. Whether a mode shows in infrared absorption or Raman scattering isn't calculated. A light atom's force constants and own wavenumbers are with every other atom held, along its three principal axes, and aren't lines of a spectrum. Its quartiles are those of the wavenumbers among which its kinetic energy along that axis is shared once all atoms move. Inside the host's bands these are rough, since they rest mostly on the perfect crystal's force constants, and are no sharp lines. A small v is a vacancy.", "structure_in_r²SCAN": {"shape": "One H lies between the sites, with 1 O at 0.98 Å.", "point_group": "C1", "atoms_Å": {"H#1": "0.000 0.000 0.000", "O#2": "-0.619 -0.202 0.734", "La#3": "2.292 -0.098 0.592", "La#4": "-0.589 1.550 -1.731", "O#5": "0.726 -0.637 -1.424"}, "largest_force_left_eV/Å": 0.008}, "electrons_in_r²SCAN": {"net_spin_μB": 0, "least_gap_within_one_spin_at_the_k_point_eV": 4.76, "energies_of_other_net_spins_above_it_unrelaxed_eV": {"2 μB": 4.76}}, "top_of_the_host's_phonon_bands_in_r²SCAN": "767 cm⁻¹, from the force constants of a perfect cell of 160 sites. Those lack the long-range field of the longest longitudinal optical waves, which may lie higher, or in a gap. Without that field a gap among the optical bands can also close, and a mode in it then isn't listed.", "local_modes": [{"r²SCAN_wavenumber_cm⁻¹": 3289, "degeneracy": 1, "lies": "329% above the host's phonon bands", "motion": "It mainly stretches O#2–H#1.", "shares_of_its_kinetic_energy": {"H#1": 0.94, "O#2": 0.06}, "moves_for_a_longest_of_1": {"H#1": "0.64 0.29 -0.71", "O#2": "-0.04 -0.01 0.05"}, "changes_of_bonds_with_those_moves": {"H#1–O#2": 1.06, "H#1–La#3": -0.43, "H#1–La#4": -0.55}, "direction_of_H#1's_move": "44° from the c axis", "isotopes_in_r²SCAN": [{"change": "D in place of H at H#1", "wavenumber_cm⁻¹": 2398, "shift_cm⁻¹": -891.7, "ratio_of_H's_to_D's": 1.372}, {"change": "¹⁸O in place of ¹⁶O at O#2", "wavenumber_cm⁻¹": 3278, "shift_cm⁻¹": -11.1}], "anharmonic_in_r²SCAN": {"fundamental_cm⁻¹": "not given, as the stretch pulls on the neighbours too hard for one coordinate to describe it, which makes its harmonic value rough too", "change_in_O#2–H#1_in_Å_and_energy_in_eV": ["-0.264 2.939", "-0.132 0.480", "0.000 0.000", "0.132 0.233", "0.264 0.662", "0.395 1.067", "0.527 1.374"]}, "by_method_cm⁻¹": {"r²SCAN": 3289, "HSE06": 3418, "PBEsol": 3008, "RPBE": 3214}, "methods'_range_as_%_of_their_mean": 12.7}, {"r²SCAN_wavenumber_cm⁻¹": 1153, "degeneracy": 1, "lies": "50% above the host's phonon bands", "motion": "H#1 moves across its bond to O#2: a bend, or wag.", "shares_of_its_kinetic_energy": {"H#1": 0.98}, "moves_for_a_longest_of_1": {"H#1": "-0.77 0.30 -0.56"}, "changes_of_bonds_with_those_moves": {"H#1–La#3": 0.9, "H#1–La#4": -0.79}, "direction_of_H#1's_move": "56° from the c axis", "isotopes_in_r²SCAN": [{"change": "D in place of H at H#1", "wavenumber_cm⁻¹": 827, "shift_cm⁻¹": -325.9, "ratio_of_H's_to_D's": 1.394}], "by_method_cm⁻¹": {"r²SCAN": 1153, "HSE06": 1149, "PBEsol": 1160, "RPBE": 1126}, "methods'_range_as_%_of_their_mean": 3.0}, {"r²SCAN_wavenumber_cm⁻¹": 1022, "degeneracy": 1, "lies": "33% above the host's phonon bands", "motion": "H#1 moves across its bond to O#2: a bend, or wag.", "shares_of_its_kinetic_energy": {"H#1": 0.87, "O#2": 0.02}, "moves_for_a_longest_of_1": {"H#1": "-0.07 -0.92 -0.39"}, "changes_of_bonds_with_those_moves": {"H#1–La#3": 0.12, "H#1–La#4": 0.3}, "direction_of_H#1's_move": "67° from the c axis", "isotopes_in_r²SCAN": [{"change": "D in place of H at H#1", "no_value": "It then mixes with other modes, or no longer counts as local."}], "by_method_cm⁻¹": {"r²SCAN": 1022, "HSE06": 1000, "PBEsol": 1030, "RPBE": 943}, "methods'_range_as_%_of_their_mean": 8.7}], "light_atoms_in_r²SCAN": [{"atom": "H#1", "neighbours_Å": {"O#2": 0.981, "La#3": 2.369, "La#4": 2.397}, "nearest_N_O_or_F_that_it_faces": "O#5, at 1.72 Å from it and 2.58 Å from O#2, with an angle of 144° at the H", "principal_axes": [{"axis": "-0.64 -0.29 0.71", "force_constant_eV/Å²": 37.7, "own_wavenumber_cm⁻¹": 3189, "quartiles_cm⁻¹": [3290, 3290, 3290]}, {"axis": "-0.77 0.31 -0.56", "force_constant_eV/Å²": 4.83, "own_wavenumber_cm⁻¹": 1142, "quartiles_cm⁻¹": [1150, 1150, 1150]}, {"axis": "0.06 0.90 0.42", "force_constant_eV/Å²": 3.47, "own_wavenumber_cm⁻¹": 968, "quartiles_cm⁻¹": [1020, 1020, 1020]}], "harmonic_zero_point_energy_saved_by_D_meV": 94}], "bonds_by_method_Å": {"H#1–O#2": {"r²SCAN": 0.981, "HSE06": 0.975, "PBEsol": 1.006, "RPBE": 0.988}, "H#1···O#5": {"r²SCAN": 1.721, "HSE06": 1.74, "PBEsol": 1.679, "RPBE": 1.739}}, "host_crystal": {"primitive_cell_Å": ["-2.6844 1.5498 4.3704", "-2.6844 -1.5498 -4.3704", "0.0000 -3.0997 4.3704"], "supercell_matrices": {"80 sites": [[0, 0, 2], [2, 0, 0], [0, 2, 0]]}}, "run_times": ["r²SCAN relaxation, force constants and local modes, in VASP, in the small cell (81 atoms): 6,864 s on 16 vCPUs (AMD EPYC).", "HSE06 relaxation and displacements, in VASP, in the small cell (81 atoms): 4,032 s on 32 vCPUs (Intel Xeon).", "PBEsol relaxation and displacements, in VASP, in the small cell (81 atoms): 1,594 s on 16 vCPUs (AMD EPYC).", "RPBE relaxation and displacements, in VASP, in the small cell (81 atoms): 976 s on 16 vCPUs (AMD EPYC).", "r²SCAN single point at another spin, in VASP, in the small cell (81 atoms): 246 s on 16 vCPUs (AMD EPYC)."]}